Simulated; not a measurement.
{"film": "amorphous In–Ga–Zn oxide (In:Ga:Zn = 1:2:1)", "defect": "an added H₂ molecule", "series": "H₂ molecules in amorphous In–Ga–Zn oxide (In:Ga:Zn = 1:2:1), from site to site", "method": "Plane-wave PAW DFT in our DFT code, at the one k-point (¼, ¼, ¼) and at the film's own fixed lattice. r²SCAN found the structures, with the middle of a smooth cutoff at 330 eV in the searches and then at 540 eV. HSE06, DD-PBE0 and HISS are single points at those structures, at 510 eV. DD-PBE0 has 1/ε∞ = 0.287 of exact exchange, by the film's calculated ε∞, and HISS is a double range-separated hybrid. An even number of electrons was relaxed without spin, and then tested for a lower magnetic state in r²SCAN, but in the hybrids only at saddles with a narrow gap. \"HSE06, relaxed\" is no single point, but has each structure converged again in HSE06. At each charge DFT relaxed starting structures about the site, and for a full shell that stayed there a learned potential proposed more. The lowest form at the site was taken, which needn't be the lowest in the cell. Where hops were searched, it then settled, step by step, into any lower minimum that it reaches with its electrons kept, either over less than 0.2 eV or, if that minimum is no hop away, by a way no higher than its lowest hop. Values are for the settled form unless they say otherwise. Only intact H₂ was searched, and a split pair may lie lower. Its turning is treated as a harmonic vibration, which is crude in a wide void. A hop moves an O or H by over 1.5 Å to another site, or changes what an H is bonded to. It keeps any trapped electrons at every minimum and saddle on its way, and in r²SCAN has a barrier back of at least 0.15 eV. Its barrier is r²SCAN's highest saddle over the start, with no zero-point energy or correction for images. Where it has several, those within 0.1 eV of that one were tested too, and some lower ones, as where its prefactor is large. Its rate adds the waiting time over any of them that lengthens the wait by a quarter or more in some method. An untested one may still be the slowest. A rate is along that one way, and counts no time in any minimum but the start. A hop's end may fall further. A single hop may be undone, so these aren't the activation energies of diffusion. Climbing-image nudged elastic bands (NEBs) ran towards the likeliest neighbouring minima. A saddle was sought at each hump, and any that converged was relaxed down both sides, until saddles, or NEBs with no hump, joined the two ends, or a few rounds had run. The lowest hops found are given, with each sort of end in turn. Rates are from harmonic transition-state theory with quantum modes and no thermal expansion, times Skodje and Truhlar's tunnelling factor for a parabolic barrier. A prefactor is one saddle's rate divided by exp(−barrier/kT), so it includes the zero-point energy, which the barrier leaves out. Every method's rate has r²SCAN's prefactor, in which any other mode within 15 cm⁻¹ of zero counts as 15. The modes are the whole cell's, at the lower cutoff. Structures and charges are r²SCAN's. In, Ga and Zn count as bonded to O within 2.65, 2.35 and 2.5 Å, and to H within 2.45, 2.2 and 2.25. A bond to O is broken or made if it passes that by 0.15 Å on both sides. Coordinates are in Å from the O, the vacant site, the H or the middle of two H.", "film's_making": "The film is modelled by 8 cubic, periodic and stoichiometric cells of 171 atoms, with no surface and no hydrogen of their own. A learned potential cooled each from a melt, at 10 K/ps from 1,900 to 700 K, at no pressure. r²SCAN relaxed the cells to zero pressure, though a cube keeps a shear stress of about 1 GPa, and aged them: it put a vacancy (neutral, and +2) or a proton at each O, or a hydride beside each metal atom, relaxed, undid that and relaxed again, and kept any form that was over 0.04 eV lower with no O–O or metal–metal bond. A wider search can still find lower ones. A sputtered or ALD film isn't made so, and its structure may differ.", "known_errors": "At 34 sites r²SCAN's search was repeated with twice the effort and another seed. Of their 50 lowest barriers, 37 stayed within 0.05 eV. The rest moved by a median of 24%, and three several-fold, mostly as the defect began in another form. At the full cutoff and with opposite finite differences, 12 hops' r²SCAN prefactors moved by 0.08 of a decade (root mean square; 20%), but the harmonic approximation itself wasn't tested. Converged again in cells eight times as large, in r²SCAN at the lower cutoff, 61 barriers moved by 0.10 eV (root mean square; 12% of their mean), and most where the defect rearranges the film widely. Nine more had saddles whose filled level lay over r²SCAN's conduction edge or within 0.3 eV of it, and at least four of those ionised. Even with their electrons kept at the defect, the nine fell by 25% on average (17% in HSE06 at those structures), and two by over 75%. At the same structures, 31 r²SCAN barriers differed in VASP by 0.05 eV (root mean square; 6%). Against the RPA at the same structures, 36 barriers of defects with H were on average 12% lower in r²SCAN, and 7 to 8% in HSE06 and DD-PBE0, while HISS's scattered by 12%. For 24 of bare vacancies, the root mean square difference was 5% in HSE06 and DD-PBE0, 10% in r²SCAN and 14% in HISS.", "lab_check": "We found no measured barrier or rate that is known to be this defect's, so these values are unchecked. Models of films' anneals and transistors' drift that were built on like calculations have missed their tests against measurements.", "cell": {"atoms": "In18 Ga36 Zn18 O99", "side_Å": 12.88, "film's_density_g/cm³": 5.66}, "site": "cell 2, site 126, an O that was chosen beside its cell's widest void", "charges": [{"charge": "0", "start": {"hydrogen_is": "H₂", "hydrogen": [{"nearest_O_Å": 2.412, "other_H_Å": 0.747, "Bader_charge_e": 0.05}, {"nearest_O_Å": 2.635, "other_H_Å": 0.747, "Bader_charge_e": -0.06}]}, "search": "66 relaxations at neighbouring places, 43 NEBs and 46 saddles", "hops": [{"hop": "from H₂ to one H on metal and a hydroxyl", "saddles_on_the_way": 1, "H_moves_Å": [1.51, 0.95], "film's_change": {"furthest_move": "O by 0.63 Å", "move_over_0.5_Å": "3 O", "bonds_broken": "1 Ga–O", "bonds_made": "1 In–O and 1 Ga–O"}, "saddle": {"its_unstable_mode_moves_most": "H", "hydrogen": [{"nearest_O_Å": 1.209, "next_O_Å": 2.68, "between_those_O_Å": 2.61, "nearest_O's_metals": "Ga at 2.07 Å (5 O), In at 2.18 Å (6 O), In at 2.18 Å (5 O)", "other_H_Å": 1.048, "Bader_charge_e": 0.41}, {"nearest_O_Å": 2.21, "its_metals": "In at 2.43 Å (5 O)", "other_H_Å": 1.048, "Bader_charge_e": -0.46}], "atoms_within_3.5_Å_of_the_moving_H_xyz": "H 0.00 0.00 0.00; H 0.00 -1.03 -0.17; O 0.32 1.15 -0.19; In 1.69 0.09 -1.50; O 0.56 1.04 2.41; In -0.92 2.00 -1.76; O -1.41 -1.19 2.21; Ga 0.93 2.52 1.24; O -1.18 0.12 -2.83; O 3.08 -0.36 -0.04; O -2.60 1.80 -0.50; Ga -1.10 0.49 2.97; O 1.31 -1.91 -2.29; O 1.57 -1.61 2.45; Ga -0.04 -2.47 2.24; O 1.09 1.94 -2.66", "imaginary_wavenumber_cm⁻¹": 1148}, "end": {"hydrogen_is": "one H on metal and a hydroxyl", "hydrogen": [{"nearest_O_Å": 0.965, "next_O_Å": 2.19, "between_those_O_Å": 2.53, "nearest_O's_metals": "Ga at 2.00 Å (5 O), In at 2.22 Å (6 O), In at 2.40 Å (5 O)", "other_H_Å": 2.058, "Bader_charge_e": 0.58}, {"nearest_O_Å": 2.406, "its_metals": "In at 1.84 Å (5 O), In at 2.37 Å (5 O)", "other_H_Å": 2.058, "Bader_charge_e": -0.43}]}, "end_over_the_start_eV": {"r²SCAN": -0.05, "HSE06": -0.12, "DD-PBE0": -0.13, "HISS": -0.1, "HSE06, relaxed": -0.11}, "barrier_eV": {"r²SCAN": 0.59, "HSE06": 0.6, "DD-PBE0": 0.61, "HISS": 0.68, "HSE06, relaxed": 0.61}, "barrier's_range_across_methods": {"eV": 0.09, "percent_of_their_mean": 15}, "zero-point_change_eV": -0.05, "rates": {"100 °C": {"prefactor_THz": 7.2, "log10_of_the_rate_per_second": {"r²SCAN": 4.9, "HSE06": 4.8, "DD-PBE0": 4.7, "HISS": 3.6, "HSE06, relaxed": 4.7}, "range_in_decades": 1.2, "H's_rate_over_D's": 5.0}, "250 °C": {"prefactor_THz": 2.1, "log10_of_the_rate_per_second": {"r²SCAN": 6.6, "HSE06": 6.5, "DD-PBE0": 6.5, "HISS": 5.7, "HSE06, relaxed": 6.5}, "range_in_decades": 0.9, "H's_rate_over_D's": 3.2}, "400 °C": {"prefactor_THz": 1.1, "log10_of_the_rate_per_second": {"r²SCAN": 7.6, "HSE06": 7.6, "DD-PBE0": 7.5, "HISS": 6.9, "HSE06, relaxed": 7.5}, "range_in_decades": 0.7, "H's_rate_over_D's": 2.6}}}, {"hop": "from H₂ to one H on metal and a hydroxyl", "saddles_on_the_way": 1, "H_moves_Å": [1.08, 1.54], "film's_change": {"furthest_move": "O by 0.92 Å", "move_over_0.5_Å": "3 O and 1 Zn", "bonds_broken": "1 Ga–O and 1 Zn–O", "bonds_made": "2 Ga–O and 1 Zn–O"}, "saddle": {"its_unstable_mode_moves_most": "H", "hydrogen": [{"nearest_O_Å": 1.215, "next_O_Å": 2.58, "between_those_O_Å": 2.6, "nearest_O's_metals": "Ga at 2.12 Å (5 O), In at 2.15 Å (5 O), In at 2.19 Å (6 O)", "other_H_Å": 1.053, "Bader_charge_e": 0.41}, {"nearest_O_Å": 2.234, "other_H_Å": 1.053, "Bader_charge_e": -0.46}], "atoms_within_3.5_Å_of_the_moving_H_xyz": "H 0.00 0.00 0.00; H 0.04 -1.05 0.00; O 0.24 1.15 -0.31; In 1.65 0.20 -1.62; O 0.46 1.11 2.29; O -1.53 -1.08 2.12; Ga 0.83 2.59 1.13; In -1.00 2.07 -1.86; O 3.02 -0.28 -0.16; Ga -0.13 -2.33 2.04; Ga -1.20 0.60 2.87; O -1.29 0.19 -2.93; O 1.21 -1.78 -2.39; O 1.52 -1.55 2.38; O -2.68 1.90 -0.59; Ga 1.88 0.15 2.94"}, "end": {"hydrogen_is": "one H on metal and a hydroxyl", "hydrogen": [{"nearest_O_Å": 0.967, "next_O_Å": 2.3, "between_those_O_Å": 2.62, "nearest_O's_metals": "In at 2.13 Å (5 O), In at 2.19 Å (6 O)", "other_H_Å": 2.306, "Bader_charge_e": 0.59}, {"nearest_O_Å": 2.432, "its_metals": "Ga at 1.69 Å (4 O), In at 2.28 Å (5 O)", "other_H_Å": 2.306, "Bader_charge_e": -0.5}]}, "end_over_the_start_eV": {"r²SCAN": -0.1, "HSE06": -0.15, "DD-PBE0": -0.15, "HISS": -0.08, "HSE06, relaxed": -0.15}, "barrier_eV": {"r²SCAN": 0.64, "HSE06": 0.65, "DD-PBE0": 0.66, "HISS": 0.74, "HSE06, relaxed": 0.66}, "barrier's_range_across_methods": {"eV": 0.11, "percent_of_their_mean": 16}, "notes": ["It has no rates, as the start or the saddle has another imaginary mode, or the saddle none."]}, {"hop": "H₂ moves to another place", "saddles_on_the_way": 1, "H_moves_Å": [5.49, 6.33], "film's_change": {"furthest_move": "O by 1.39 Å", "move_over_0.5_Å": "1 O and 1 Zn", "bonds_broken": "1 Ga–O and 2 Zn–O", "bonds_made": "1 In–O and 1 Zn–O"}, "saddle": {"its_unstable_mode_moves_most": "H", "hydrogen": [{"nearest_O_Å": 2.171, "its_metals": "Ga at 2.03 Å (4 O)", "other_H_Å": 0.743, "Bader_charge_e": -0.01}, {"nearest_O_Å": 2.007, "its_metals": "Ga at 2.07 Å (4 O), In at 2.44 Å (6 O)", "other_H_Å": 0.743, "Bader_charge_e": -0.01}], "atoms_within_3.5_Å_of_the_moving_H_xyz": "H 0.00 0.00 0.00; H -0.11 0.73 0.04; Ga 0.75 0.48 -1.83; O -2.02 -0.30 0.74; O 2.07 -0.29 -0.71; O -1.06 -0.04 -2.04; O 0.44 1.33 1.88; Ga -1.19 0.49 2.15; Zn -1.49 -1.96 -0.71; In 2.15 1.55 0.51; O 0.25 -2.55 -1.21; O 1.28 2.18 -1.36; In -2.58 1.01 -0.93; O -1.43 2.70 -1.18; In 2.33 -2.33 -0.76", "imaginary_wavenumber_cm⁻¹": 280}, "end": {"hydrogen_is": "H₂", "hydrogen": [{"nearest_O_Å": 2.137, "its_metals": "Zn at 2.20 Å (4 O)", "other_H_Å": 0.751, "Bader_charge_e": -0.01}, {"nearest_O_Å": 2.178, "other_H_Å": 0.751, "Bader_charge_e": -0.01}]}, "end_over_the_start_eV": {"r²SCAN": 0.27, "HSE06": 0.27, "DD-PBE0": 0.25, "HISS": 0.22, "HSE06, relaxed": 0.28}, "barrier_eV": {"r²SCAN": 1.37, "HSE06": 1.38, "DD-PBE0": 1.39, "HISS": 1.48, "HSE06, relaxed": 1.38}, "barrier's_range_across_methods": {"eV": 0.1, "percent_of_their_mean": 7}, "zero-point_change_eV": 0.08, "rates": {"100 °C": {"prefactor_THz": 0.023, "log10_of_the_rate_per_second": {"r²SCAN": -8.2, "HSE06": -8.3, "DD-PBE0": -8.4, "HISS": -9.6, "HSE06, relaxed": -8.3}, "range_in_decades": 1.4, "H's_rate_over_D's": 0.8}, "250 °C": {"prefactor_THz": 0.036, "log10_of_the_rate_per_second": {"r²SCAN": -2.7, "HSE06": -2.7, "DD-PBE0": -2.8, "HISS": -3.7, "HSE06, relaxed": -2.8}, "range_in_decades": 1.0, "H's_rate_over_D's": 1.0}, "400 °C": {"prefactor_THz": 0.044, "log10_of_the_rate_per_second": {"r²SCAN": 0.4, "HSE06": 0.3, "DD-PBE0": 0.3, "HISS": -0.4, "HSE06, relaxed": 0.3}, "range_in_decades": 0.8, "H's_rate_over_D's": 1.1}}}]}], "note_on_the_runs": "A run of rough relaxations has up to four, with the time of all and the steps of the longest.", "run_times": ["rough r²SCAN relaxations of a search, in our DFT code, 18 runs (173 atoms): 119 to 678 s each on 8 vCPUs (AMD EPYC).", "rough r²SCAN bands, with their saddles and descents, in our DFT code, 43 runs (173 atoms): 144 to 2,377 s each on 8 vCPUs (AMD EPYC).", "r²SCAN saddle search and single point, in our DFT code, 3 runs (173 atoms): 167 to 343 s each on 8 vCPUs (AMD EPYC).", "single points in HSE06, DD-PBE0, HISS, with the search for lower states, in our DFT code, 6 runs (173 atoms): 37 to 53 s each on one H200.", "HSE06 saddle search and single point, in our DFT code, 3 runs (173 atoms): 27 to 35 s each on one H200.", "r²SCAN relaxation and single point, in our DFT code, 3 runs (173 atoms): 251 to 310 s each on 8 vCPUs (AMD EPYC).", "HSE06 relaxation and single point, in our DFT code, 3 runs (173 atoms): 25 to 33 s each on one H200.", "the whole cell's rough r²SCAN force constants, by finite differences, in our DFT code, 4 runs (173 atoms): 198 to 231 s each on one H200."]}